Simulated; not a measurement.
{"formula": "SnSb6Te10", "space_group": "R-3m", "property": "Bader charges", "method": {"name": "r²SCAN+rVV10, with Bader's analysis of the density", "program": "our DFT code", "known_error": "In our tests on over 100 crystals, our DFT code's and VASP's mean charges of an element differed by 0.01 e in the median, and by about 0.3 e at most, in perchlorates, where our DFT code's match a calculation with all the electrons."}, "notes": ["Sites are numbered by element in the order of the structure's list, and are given only where an element's atoms differ by 0.05 e or more.", "A Bader charge is not an oxidation state: in a salt it's usually smaller, and in an alloy it also counts how the atoms share the space.", "Our own script averages the atoms' charges, and gives any maximum of the density on a bond between two like atoms of a non-metal or metalloid to those atoms.", "The values leave out spin–orbit coupling.", "The remaining notes are on the crystal's structure and ground state.", "The ground state's band edges weren't searched for again with spin–orbit coupling, so its gap with that may be too wide. The ground state's two gaps alone don't show whether spin–orbit coupling has inverted the bands.", "Without spin–orbit coupling, a narrow gap in r²SCAN+rVV10 of a compound of Sb, Te, Hg or Tl can be too wide as well as too narrow.", "With spin–orbit coupling a gap in r²SCAN+rVV10 is usually too narrow, unless the bands are inverted, so it needn't be nearer the real one than the gap without."], "values": {"mean_charges_e": {"Sn": 0.68, "Sb": 0.6, "Te": -0.43}, "charges_of_unlike_sites_e": {"Te1": -0.35, "Te2": -0.5, "Te3": -0.35, "Te4": -0.59, "Te5": -0.35}, "mean_basin_volumes_Å3": {"Sn": 24.9, "Sb": 25.9, "Te": 37.5}}, "structure": {"cell": {"a": 4.307, "c": 103.674}, "sites": [["Sn", "3a", 0, 0, 0], ["Sb", "6c", 0, 0, 0.2351], ["Sb", "6c", 0, 0, 0.2959], ["Sb", "6c", 0, 0, 0.4696], ["Te", "6c", 0, 0, 0.0536], ["Te", "6c", 0, 0, 0.1172], ["Te", "6c", 0, 0, 0.1808], ["Te", "6c", 0, 0, 0.3516], ["Te", "6c", 0, 0, 0.4153]], "relaxed_in": "r²SCAN+rVV10", "starting_structure": "a guess, made by putting other elements into another crystal's structure, and relaxing or resizing it with learned potentials"}, "ground_state": {"method": "r²SCAN+rVV10", "program": "our DFT code", "energy_above_hull_meV_per_atom": 0, "magnetic_order": "none"}, "run_times": {"this_property": ["Our DFT code, r²SCAN+rVV10 single point with Bader charges (17 atoms, 100 k-points): 21 s on 16 vCPUs (AMD EPYC)."]}}